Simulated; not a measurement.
{"material": "amorphous Si₆₄Y₃₆ oxide", "family": "silicate, aluminate and oxynitride glasses", "design": {"Al": 0, "Mg": 0, "Sr": 0, "La": 0, "Y": 36, "Sc": 0, "Ta": 0, "Ti": 0, "nitrogen": 0}, "nominal_atomic_percent": {"Si": 22.7, "Y": 12.77, "O": 64.54}, "method": "One small cell of this glass, which a learned potential quenched from the melt. r²SCAN in the DFT code relaxed the atoms without spin, in a cell whose volume the potential had set, and HSE06 was run on the result. A gap lies between a cell's highest filled and lowest empty levels at Γ, so tail and defect states count. The formation energy is from the elements' crystals and O₂ and N₂ molecules, with no correction. The quench is many orders of magnitude faster than any real melt's, and the glass has no hydrogen or pores, so a deposited film may be denser or lighter. This composition may crystallise or unmix when it is really melted.", "check_against_measurements": "None of these values has been checked against measurements.", "atoms_in_the_cell": {"O": 51, "Si": 18, "Y": 10}, "shows_crystalline_order": false, "formation_energy_ev_per_atom": -3.227, "r2scan_gap_ev": 4.764, "hse06_gap_ev": 5.835, "relaxation": {"converged": true, "steps": 7, "energy_change_ev": -0.083, "largest_force_left_ev_per_angstrom": 0.017}, "structure_from_the_learned_potential": {"cubic_cell_side_angstrom": 10.38, "positions_angstrom": {"O": [[8.111, 8.298, 8.974], [3.65, 1.736, 7.926], [8.091, 1.914, 6.498], [1.59, 6.323, 8.945], [6.691, 3.978, 7.206], [0.825, 5.267, 5.576], [1.685, 2.097, 1.426], [5.326, 5.732, 5.048], [9.366, 8.319, 1.371], [8.642, 6.27, 5.842], [3.848, 9.477, 4.134], [6.22, 7.068, 0.507], [1.47, 1.402, 4.058], [3.825, 7.672, 9.807], [5.616, 0.764, 5.727], [9.435, 4.11, 7.132], [5.747, 6.336, 7.62], [8.106, 0.194, 0.124], [6.46, 4.897, 1.942], [8.413, 5.12, 0.249], [7.862, 10.013, 5.4], [2.106, 8.831, 8.072], [7.805, 2.59, 1.171], [6.18, 4.766, 9.696], [3.543, 4.702, 3.293], [3.558, 3.664, 5.705], [9.379, 0.717, 2.348], [9.83, 6.289, 2.732], [6.643, 0.708, 2.431], [4.545, 8.66, 1.818], [2.265, 10.128, 2.115], [3.844, 1.723, 3.099], [10.181, 3.202, 0.116], [4.544, 2.563, 0.06], [1.453, 0.507, 6.503], [2.197, 3.397, 9.51], [0.418, 0.228, 9.063], [9.005, 4.127, 4.484], [7.597, 7.67, 3.376], [4.203, 4.232, 8.301], [8.139, 2.877, 9.008], [1.355, 4.85, 1.295], [5.901, 8.131, 5.838], [1.344, 8.23, 0.172], [10.039, 8.694, 3.956], [10.054, 9.209, 6.859], [3.434, 6.71, 6.463], [5.826, 3.547, 4.091], [5.834, 9.42, 9.994], [7.085, 0.006, 7.924], [2.341, 7.544, 2.891]], "Si": [[4.484, 4.336, 4.544], [7.991, 0.963, 1.6], [5.711, 4.827, 8.175], [6.779, 5.577, 0.547], [7.052, 0.65, 6.416], [4.999, 6.866, 6.229], [8.114, 3.22, 7.446], [8.619, 3.449, 0.036], [7.329, 9.633, 9.379], [3.713, 2.784, 9.107], [2.269, 7.779, 9.292], [9.183, 7.816, 2.928], [1.354, 3.424, 0.531], [0.907, 9.913, 7.698], [3.186, 8.884, 2.793], [2.347, 1.321, 2.726], [5.062, 8.202, 0.329], [9.607, 4.954, 5.714]], "Y": [[2.305, 5.089, 7.241], [8.148, 8.156, 6.779], [0.244, 10.069, 0.729], [1.599, 5.665, 3.43], [7.343, 5.372, 3.914], [3.402, 1.347, 5.779], [10.371, 6.499, 0.481], [6.042, 9.472, 3.986], [5.454, 2.74, 2.027], [10.159, 0.183, 4.911]]}}, "structure_relaxed_by_dft": {"cubic_cell_side_angstrom": 10.38, "positions_angstrom": {"O": [[8.131, 8.278, 8.969], [3.608, 1.735, 7.933], [8.074, 1.911, 6.522], [1.584, 6.331, 8.898], [6.689, 3.976, 7.229], [0.812, 5.248, 5.553], [1.727, 2.178, 1.482], [5.317, 5.721, 5.067], [9.374, 8.321, 1.372], [8.64, 6.249, 5.821], [3.856, 9.468, 4.117], [6.232, 7.066, 0.512], [1.502, 1.392, 4.078], [3.831, 7.651, 9.768], [5.617, 0.766, 5.725], [9.433, 4.107, 7.138], [5.737, 6.328, 7.635], [8.123, 0.18, 0.103], [6.455, 4.881, 1.944], [8.407, 5.117, 0.257], [7.867, 10.025, 5.391], [2.116, 8.846, 8.061], [7.814, 2.586, 1.171], [6.166, 4.745, 9.711], [3.527, 4.72, 3.318], [3.559, 3.657, 5.713], [9.378, 0.71, 2.334], [9.796, 6.303, 2.756], [6.638, 0.686, 2.395], [4.528, 8.654, 1.782], [2.277, 10.163, 2.101], [3.866, 1.737, 3.129], [10.192, 3.207, 0.127], [4.524, 2.543, 0.07], [1.452, 0.531, 6.508], [2.186, 3.393, 9.523], [0.455, 0.241, 9.077], [8.965, 4.079, 4.512], [7.583, 7.698, 3.372], [4.194, 4.227, 8.305], [8.143, 2.871, 9.022], [1.352, 4.89, 1.285], [5.904, 8.119, 5.848], [1.355, 8.224, 0.144], [10.02, 8.717, 3.958], [10.056, 9.239, 6.88], [3.424, 6.701, 6.475], [5.817, 3.542, 4.084], [5.84, 9.406, 9.981], [7.09, 10.336, 7.904], [2.305, 7.591, 2.868]], "Si": [[4.478, 4.326, 4.548], [7.998, 0.951, 1.578], [5.698, 4.821, 8.19], [6.769, 5.565, 0.555], [7.05, 0.637, 6.418], [4.999, 6.851, 6.242], [8.11, 3.224, 7.455], [8.63, 3.448, 0.048], [7.336, 9.612, 9.371], [3.698, 2.78, 9.114], [2.27, 7.774, 9.257], [9.166, 7.832, 2.932], [1.361, 3.453, 0.548], [0.923, 9.936, 7.703], [3.186, 8.903, 2.766], [2.373, 1.341, 2.741], [5.057, 8.186, 0.304], [9.601, 4.935, 5.703]], "Y": [[2.307, 5.061, 7.217], [8.173, 8.158, 6.767], [0.278, 10.068, 0.723], [1.609, 5.698, 3.42], [7.34, 5.373, 3.936], [3.407, 1.343, 5.775], [10.361, 6.541, 0.486], [6.055, 9.458, 3.995], [5.462, 2.713, 2.032], [10.17, 0.194, 4.915]]}}, "run_times": ["a learned potential's quench at 7 K/ps in LAMMPS, 4 melts to a run, 4 runs (398 to 403 atoms): 4,056 to 4,305 s each on 4 vCPUs (AMD EPYC).", "a learned potential's quench of 6 small cells in LAMMPS (79 atoms): 185 s on 4 vCPUs (AMD EPYC).", "r²SCAN relaxation, 6 runs (79 atoms): 22 to 35 s each on 16 vCPUs (AMD EPYC).", "r²SCAN single point, 6 runs (79 atoms): 5 to 9 s each on 16 vCPUs (AMD EPYC, Intel Xeon).", "HSE06 single point, 6 runs (79 atoms): 10 to 32 s each on 16 vCPUs (AMD EPYC, Intel Xeon)."]}